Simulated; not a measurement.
{"formula": "CmHCl2", "space_group": "R3m", "property": "phonon spectrum", "method": {"name": "harmonic phonons by finite displacements in r²SCAN+rVV10", "program": "The DFT code for the forces and phonopy 4.13 for the interpolation, with our own scripts for the force constants and sums", "known_error": "In our tests of r²SCAN on magnetic insulators, mostly with a U, the highest optical frequency at Γ, without any longitudinal shift, was typically 1% from the measured one and at worst 35% (17 crystals), and the entropy, which lacks the spins' part, up to 22% too low (4)."}, "notes": ["The force constants are from frozen waves at 6 distinct wavevectors, on a superlattice that is at least 7 Å across.", "Its magnetic state has less symmetry than its space group, as has any distortion that comes with it, which can split modes, and where it makes two kinds of one named point, the softer is listed.", "The LO–TO splitting is from Born charges and ε∞ found by perturbation theory with PBEsol+U, on the crystal as relaxed in PBEsol+U, with a U of 4 eV on Cm, so the longitudinal modes and the highest frequency are less sure than the rest.", "The optical frequencies at Γ are without the shift of the longitudinal modes.", "The sums over the modes are given whether or not the crystal survives to each temperature, and leave out anharmonicity, thermal expansion and the spins' part.", "An instability between the calculated wavevectors could be missed, as could a weak one to a uniform strain.", "The Debye temperature is that of a Debye spectrum with the same mean frequency, and can lie far from the usual one, which rests on the sound waves.", "The dispersion's lines are in the reciprocal axes of the conventional cell, and run from Γ up to the wave that doubles the primitive cell. A point with * is interpolated, which is least sure for the lowest branches, and can make a real mode imaginary. At ζ = 0 the longitudinal modes have their shift for that direction. On a superlattice under 10 Å across, a low mode with * can be off by half or more, as one was in our test of HfVGe. The moments make some equivalent directions unlike. Each line is only one of those, and its indices don't say which.", "Wavevectors q are in the reciprocal axes of the conventional cell.", "The vibrations are calculated without spin–orbit coupling, which can shift them with such heavy atoms.", "We haven't tested the vibrations of any compound of Np, Pu, Am or Cm against measurement.", "The remaining notes are on the crystal's structure and ground state.", "Nearly all the compounds of Cm from which the hull is built are copies of like elements' compounds, so a missing competing phase is likelier than usual.", "The gap of a halide in r²SCAN+rVV10 is typically 25 to 35% too narrow, by our tests.", "With spin–orbit coupling a gap in r²SCAN+rVV10 is usually too narrow, so it needn't be nearer the real one than the gap without.", "r²SCAN+rVV10 can choose the wrong magnetic order, or give one to a crystal that really has none."], "caution": "Some of these results are doubtful; see the notes after them.", "structure": {"cell": {"a": 3.836, "c": 19.445}, "sites": [["Cm", "3a", 0, 0, 0], ["H", "3a", 0, 0, 0.3334], ["Cl", "3a", 0, 0, 0.5752], ["Cl", "3a", 0, 0, 0.7581]], "relaxed_in": "r²SCAN+rVV10", "starting_structure": "a guess, made by putting other elements into another crystal's structure, with its cell estimated from like compounds, by learned potentials and a fit to DFT's volumes"}, "values": {"has_imaginary_modes": false, "highest_frequency_cm-1": 1299, "optical_frequencies_at_gamma_cm-1": [158, 158, 160, 161, 229, 245, 826, 1210, 1214], "highest_longitudinal_frequency_at_gamma_cm-1": 1299, "frequencies_at_zone_boundary_cm-1": {"q = (0, 0, 3/2)": [18, 18, 35, 153, 153, 164, 164, 234, 260, 833, 1210, 1214], "q = (1/2, 0, 1/2)": [59, 85, 136, 154, 160, 171, 191, 206, 234, 819, 1188, 1270], "q = (0, 1/2, 1)": [61, 86, 135, 160, 163, 165, 190, 213, 227, 819, 1188, 1268]}, "dispersion_cm-1": {"(ζ, 0, 0)": {"ζ = 0": [0, 0, 0, 158, 158, 160, 214, 229, 245, 826, 1210, 1299], "ζ = 3/8*": [55, 81, 128, 153, 161, 169, 194, 208, 236, 820, 1188, 1279], "ζ = 3/4*": [43, 66, 99, 158, 161, 164, 195, 223, 235, 824, 1197, 1280], "ζ = 9/8*": [36, 41, 56, 154, 160, 163, 185, 230, 250, 829, 1207, 1257], "ζ = 3/2": [61, 86, 135, 160, 163, 165, 190, 213, 227, 820, 1184, 1271]}, "(ζ, ζ, 0)": {"ζ = 0": [0, 0, 0, 158, 158, 161, 214, 229, 245, 826, 1211, 1298], "ζ = 1/6*": [45, 75, 107, 155, 161, 168, 198, 213, 239, 821, 1199, 1283], "ζ = 1/4*": [59, 100, 126, 153, 163, 175, 187, 204, 234, 819, 1201, 1256], "ζ = 1/3*": [62, 113, 125, 149, 170, 173, 185, 205, 229, 818, 1222, 1227], "ζ = 1/2": [61, 86, 135, 160, 163, 165, 190, 213, 227, 819, 1188, 1268]}, "(0, 0, ζ)": {"ζ = 0": [0, 0, 0, 158, 158, 160, 161, 245, 246, 831, 1210, 1214], "ζ = 3/8*": [7, 7, 14, 156, 157, 161, 162, 241, 251, 831, 1210, 1214], "ζ = 3/4*": [13, 13, 25, 155, 155, 163, 163, 237, 256, 832, 1210, 1214], "ζ = 9/8*": [17, 17, 33, 153, 154, 164, 164, 235, 259, 833, 1210, 1214], "ζ = 3/2": [18, 18, 35, 153, 153, 164, 164, 234, 260, 833, 1210, 1214]}}, "density_of_states": {"bin_width_cm-1": 100, "percent_of_modes": [18, 40, 17, 0, 0, 0, 0, 0, 8, 0, 0, 5, 12]}, "mean_frequency_cm-1": 388, "mean_frequency_by_element_cm-1": {"Cm": 97, "H": 1092, "Cl": 181}, "debye_temperature_of_the_mean_frequency_K": 744, "widest_gap_cm-1": 558, "branch_groups": [{"branches": 3, "range_cm-1": [0, 137], "kinetic_energy_percent": {"Cm": 87, "Cl": 13}}, {"branches": 6, "range_cm-1": [148, 260], "kinetic_energy_percent": {"Cl": 93}}, {"branches": 1, "range_cm-1": [818, 833], "kinetic_energy_percent": {"H": 99}}, {"branches": 2, "range_cm-1": [1184, 1299], "kinetic_energy_percent": {"H": 100}}], "zero_point_energy_meV_per_atom": 72.1, "vibrational_free_energy_meV_per_atom": {"50 K": 72, "100 K": 68, "200 K": 52, "298 K": 28, "600 K": -82, "1000 K": -281}, "vibrational_entropy_J_per_K_mol_atoms": {"50 K": 3.4, "100 K": 9.8, "200 K": 20.2, "298 K": 27.4, "600 K": 41.7, "1000 K": 53.4}, "isochoric_heat_capacity_J_per_K_mol_atoms": {"50 K": 5.9, "100 K": 12.6, "200 K": 17.0, "298 K": 18.8, "600 K": 22.1, "1000 K": 23.7}, "isochoric_specific_heat_at_298_K_J_per_g_K": 0.236, "mean_on_site_force_constant_N_per_m": {"Cm": 187, "H": 73, "Cl": 74}, "rms_displacement_along_one_axis_at_298_K_Å": {"Cm": 0.088, "H": 0.148, "Cl": 0.108}, "rms_displacement_along_one_axis_at_0_K_Å": {"Cm": 0.031, "H": 0.128, "Cl": 0.055}, "rms_displacement_by_axis_at_298_K_Å": {"Cm": {"c": 0.112, "perpendicular to c": 0.074}, "H": {"c": 0.177, "perpendicular to c": 0.131}, "Cl": {"c": 0.105, "perpendicular to c": 0.109}}}, "ground_state": {"method": "r²SCAN+rVV10", "program": "dft", "energy_above_hull_meV_per_atom": 0, "magnetic_order": "antiferromagnetic"}, "notes_on_the_results": {"notes": ["The zone's boundary is listed only where a wave doubles the cell. The softest mode there has 79% of its kinetic energy on Cm and 20% on Cl, and moves the atoms mostly perpendicular to c.", "The displacements are rough, since they rest on long waves that slide layers, chains or molecules past one another.", "The forces are those of its calculated antiferromagnetic order at 0 K."]}, "run_times": {"this_property": ["r²SCAN+rVV10 single point (8 atoms, 96 k-points, spin-polarised): 5.3 min on 4 vCPUs (Intel Xeon).", "r²SCAN+rVV10 single point, 64 runs (spin-polarised): from 39 s (8 atoms, 96 k-points) to 4.5 min (16 atoms, 48 k-points) on 16 vCPUs, summing to 2.4 h.", "PBEsol+U single point (8 atoms, 72 k-points, spin-polarised): 13 s on 4 vCPUs (Intel Xeon).", "PBEsol+U relaxation, 2 runs (8 atoms, spin-polarised): 19 s (60 k-points, 2 steps) and 1.8 min (72 k-points, 14 steps) on 4 vCPUs (Intel Xeon).", "PBEsol+U relaxation (8 atoms, 240 k-points, spin-polarised, 2 steps): 21 s on 16 vCPUs (Intel Xeon).", "PBEsol+U single point with band energies (8 atoms, 240 k-points, bands at 102 k-points, spin-polarised): 28 s on 16 vCPUs (Intel Xeon).", "PBEsol+U single point with band energies, 2 runs (8 atoms, 240 k-points, spin-polarised): 33 s (bands at 5 k-points) and 38 s (bands at 11 k-points) on 4 vCPUs (Intel Xeon).", "PBEsol+U DFPT permittivity and Born charges with their ground state (8 atoms, 60 k-points, 120-point k-mesh for the field's response in a reduced basis, 288-point k-mesh for the sum of the electric susceptibility, spin-polarised): 2.1 min on 16 vCPUs (Intel Xeon).", "phonopy, phonon spectrum and thermal properties from given force constants (4 atoms): 3 s on 4 vCPUs (AMD EPYC).", "phonopy, phonon density of states from given force constants (4 atoms): 1 s on 4 vCPUs (AMD EPYC).", "phonopy, phonon dispersion from given force constants (4 atoms): 2 s on 4 vCPUs (AMD EPYC).", "Together these used 39 vCPU-hours."]}}